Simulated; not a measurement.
{"property": "energy of slip along a plane", "host": "RuTi", "host_structure": "B2", "slip": "slip by [0 0 1] on (1 0 0)", "series": ["The slip by [0 0 1] on (1 0 0) in B2 crystals", "Slip in B2 RuTi"], "definition": "It's the generalised stacking-fault energy: the excess over the perfect crystal, for each unit of area, as the crystal above a plane slips on that below. Its highest value is the unstable fault energy, and isn't a dislocation's Peierls barrier. On the straight path the atoms and the cell relax only along the normal. Its second half mirrors its first. No atom relaxes along the vector, and the plane keeps its smallest cell, so a lower route may exist.", "method": "r²SCAN, with plane waves and PAW, in a leaning periodic cell of 14 atoms with no vacuum, and one slip plane in its 21 Å. The learned potential PET-MAD mapped 121 shifts, up to 1.1 Å to either side of the straight path. It found no route over 4% lower, and r²SCAN's top fell by under 2% when it was shaken and freed sideways. The plane waves faded out smoothly about a cutoff of 450 eV, with Gaussian smearing of 0.2 eV, and energies are taken to zero width. It was relaxed on 11×11×2 (generalised) k-points, and its energy is on 18×18×2 (generalised). The DFT code's search for lower electronic states ran on each final structure, and included magnetic ones. PBEsol, RPBE and LDA repeated the highest points as single points on r²SCAN's structures, at 360, 360 and 360 eV. The structures were scaled by 0.993 for PBEsol, 1.011 for RPBE and 0.985 for LDA, which brings the pure host to that functional's own volume. There is no spin–orbit coupling, and no vibration or temperature. Neighbours are listed out to 3.24 Å, or to 1.22 times the nearest one's distance if that is more.", "known_errors": "The energy of slip hasn't been checked against measurements. Cells half as long again moved six curves' tops by 0.3% on average. A search on a wider grid, with about four times the points, found no lower unbroken path for any of 20 curves drawn at random.", "geometry_r2SCAN": {"vector_in_the_printed_cells_ang": [0.0, -3.066, 0.0], "its_length_ang": 3.066, "gap_between_the_atomic_planes_ang": 1.533}, "straight_path": {"highest_energy_mJ_per_m2": {"r2SCAN": 2641, "PBEsol": 2613, "RPBE": 2317, "LDA": 2629}, "agreement": "The methods agree on the sign. They span 324, or 13% of their mean size.", "its_share_of_the_vector": 0.5, "steepest_slope_r2SCAN_GPa": 28.45, "curve_r2SCAN": {"share_of_the_vector": [0.083, 0.167, 0.25, 0.333, 0.417, 0.5], "energy_mJ_per_m2": [198, 738, 1447, 2102, 2512, 2641], "restoring_stress_GPa": [15.13, 25.75, 27.84, 21.08, 10.1, 0.0], "expansion_along_the_normal_ang": [0.01, 0.06, 0.13, 0.22, 0.32, 0.36], "shortest_distance_across_the_plane_ang": ["Ru–Ti 2.53", "Ru–Ti 2.46", "Ru–Ti 2.44", "Ru–Ti 2.45", "Ru–Ti 2.48", "Ru–Ti 2.50"]}, "at_the_highest_point_r2SCAN": {"on_the_coarser_mesh_mJ_per_m2": 2630, "nearest_inequivalent_atoms": [{"element": "Ru", "height_ang": -4.01, "neighbours_ang": "4 Ti at 2.625, 4 Ti at 2.711, 1 Ru at 3.023, 1 Ru at 3.045, 4 Ru at 3.066", "bader_charge_e": -1.39}, {"element": "Ti", "height_ang": -2.38, "neighbours_ang": "4 Ru at 2.578, 4 Ru at 2.711, 4 Ti at 3.066, 1 Ti at 3.108", "bader_charge_e": 1.43}, {"element": "Ru", "height_ang": -0.98, "neighbours_ang": "2 Ti at 2.495, 4 Ti at 2.578, 1 Ru at 3.023, 4 Ru at 3.066", "bader_charge_e": -1.31}, {"element": "Ti", "height_ang": 0.98, "neighbours_ang": "2 Ru at 2.495, 4 Ru at 2.659, 5 Ti at 3.065", "bader_charge_e": 1.3}, {"element": "Ru", "height_ang": 2.52, "neighbours_ang": "4 Ti at 2.649, 4 Ti at 2.659, 5 Ru at 3.066", "bader_charge_e": -1.52}, {"element": "Ti", "height_ang": 4.05, "neighbours_ang": "4 Ru at 2.649, 4 Ru at 2.661, 5 Ti at 3.065, 1 Ti at 3.070", "bader_charge_e": 1.44}], "cell_ang": [[3.066, 0.0, 0.0], [0.0, 3.066, 0.0], [0.0, -1.533, 21.823]], "atoms_ang": ["Ti 1.533 1.533 0.779", "Ru 0.000 0.000 2.295", "Ti 1.533 1.533 3.860", "Ru 0.000 0.000 5.340", "Ti 1.533 1.533 6.968", "Ru 0.000 0.000 8.363", "Ti 1.533 0.000 10.332", "Ru 0.000 1.533 11.871", "Ti 1.533 0.000 13.394", "Ru 0.000 1.533 14.938", "Ti 1.533 0.000 16.464", "Ru 0.000 1.533 17.996", "Ti 1.533 0.000 19.532", "Ru 0.000 1.533 21.059"]}}, "perfect_crystal_r2SCAN": {"space_group": "Pm-3m (221)", "unstrained_cell_to_which_the_indices_refer": {"a_ang": 3.066, "b_ang": 3.066, "c_ang": 3.066, "alpha": 90.0, "beta": 90.0, "gamma": 90.0}, "bulk_modulus_at_fixed_shape_and_sites_GPa": 229, "atoms": [{"element": "Ti", "neighbours_ang": "8 Ru at 2.655, 6 Ti at 3.066", "bader_charge_e": 1.44}, {"element": "Ru", "neighbours_ang": "8 Ti at 2.655, 6 Ru at 3.066", "bader_charge_e": -1.44}]}, "run_times": ["r²SCAN relaxation of the perfect crystal, in the DFT code (2 atoms): 17 s on 8 vCPUs (AMD EPYC).", "a search of paths of slip on the learned potential PET-MAD (8 atoms): 23 s on 16 vCPUs (Intel Xeon).", "r²SCAN single points of the perfect crystal, in the DFT code (14 atoms): 343 s on 8 vCPUs (Intel Xeon).", "r²SCAN relaxations and single points along a slip, in the DFT code, 2 runs (14 atoms): 261 to 1,280 s each on 16 vCPUs (AMD EPYC, Intel Xeon).", "PBEsol search for the perfect crystal's volume, in the DFT code (2 atoms): 9 s on 8 vCPUs (AMD EPYC 9755).", "PBEsol single points on r²SCAN's structures, in the DFT code (14 atoms): 59 s on 16 vCPUs (AMD EPYC).", "RPBE search for the perfect crystal's volume, in the DFT code (2 atoms): 14 s on 8 vCPUs (AMD EPYC 9755).", "RPBE single points on r²SCAN's structures, in the DFT code (14 atoms): 64 s on 16 vCPUs (AMD EPYC).", "LDA search for the perfect crystal's volume, in the DFT code (2 atoms): 10 s on 8 vCPUs (AMD EPYC 9755).", "LDA single points on r²SCAN's structures, in the DFT code (14 atoms): 70 s on 16 vCPUs (Intel Xeon)."]}